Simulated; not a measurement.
{"property": "local vibrational modes of a defect", "host": "rock-salt MgO", "formula": "MgO", "defect": "B on a site of Mg paired with F on a site of O", "symbol": "B_Mg–F_O", "charge": "+1", "space_group_of_the_host": "Fm-3m", "series": ["Local modes of B on a site of Mg paired with another defect, in rock-salt MgO", "Local modes of B_Mg–F_O in rock-salt MgO, by charge", "Local modes of B_Mg–F_O(+1) across hosts"], "method": "Every value is calculated by DFT, and not measured, in the plane-wave PAW program VASP 6.6.1, and is in the meta-GGA r²SCAN unless it's under another method's name. The cell has 78 sites, on the lattice of r²SCAN in our DFT code, with one mean-value k-point, a cutoff of 500 eV and the PAW files B_GW, F_GW_new, Mg and O_GW_new. Its charge has a uniform background, and its forces no correction for that. Each run began with a rough one in PBEsol, from neutral atoms, whose mismatch in charge can set off a BRMIX warning there. The form and spin that it starts from were the lowest at this charge in HSE06, in a search of many sites, shapes and spins in our DFT code, on an earlier build, in which this charge is stable for some Fermi levels. That leaves out states whose carrier spreads into the host's bands. Such a search misses a lower form in about 4% of cases. r²SCAN relaxed that start, and moved each light atom (B#1 and F#2) by ±0.02 Å along three axes. The other force constants began as the perfect supercell's in r²SCAN, with guessed springs for new bonds. Those that a local mode needs were then calculated, by further moves along it, until at least 95% of it lay along calculated moves. That analysis is by our own code. To compare methods, the screened hybrid HSE06 and the GGAs PBEsol and RPBE were each set to relax the defect in that cell, and to move it there along the highest of those modes, up to three (only the highest of a degenerate set), allowing for a small change in their shape. All keep that one lattice. Each method's own would change its values. There is no dispersion term, spin–orbit coupling, temperature or zero-point expansion of the lattice.", "lab_check": "For modes of heavier atoms, r²SCAN passed a check against 45 measured lines in semiconductors, with none in an oxide. It found no mode for one. Its harmonic values of the rest were 2.0% off on average and 9% at worst, and its changes between defects in one host were 8% off, with the right sign in 269 of the 270 that were over 3%. HSE06 was about 2% off, and PBEsol and RPBE 3 to 4% too low. Over both H and heavier atoms, 45 isotope shifts were 4.6% off. Most of the measured lines were read in abstracts, reviews and tables, and no mode in a gap of the host's bands was among them.", "known_error": "In 95 defects in oxides, nitrides and other crystals with wide gaps, a cell of about twice this size changed local modes by 0.5% on average and 2.6% at most, but for one that relaxed otherwise. A 2×2×2 k-mesh changed those of about 120 defects by 0.2% on average and 3% at most. Harder PAW files at 950 eV changed 115 defects' modes by 0.5% on average and 7% at most. Moving every atom changed three defects' by at most 0.2%. A mode near a band's edge can count as local in one cell and not in another, and one can be missed if it's weakly localised, above all in a gap, or if it lies mostly on a displaced neighbour. Under 1,000 cm⁻¹ HSE06's values, which come from its forces, are now and then rough. ", "definitions": "A local mode here lies outside the perfect crystal's phonon bands (over 1% above their top, or in a gap and 2.5% clear of them), and has at least 30% of its kinetic energy on the light atoms and their neighbours. The defect's other atoms may have modes of their own, which are given apart, and only where they were calculated and lie over 2% above the bands. The point group is that of the atoms within about 3 Å of the defect, to 0.05 Å. Modes that it makes degenerate are given as one, at their mean, since the cell's shape and its k-points can split them, and can lower the point group too. Wavenumbers are harmonic unless they're called anharmonic, and are for each element's commonest isotope. Whether a mode shows in infrared absorption or Raman scattering isn't calculated. A light atom's force constants and own wavenumbers are with every other atom held, along its three principal axes, and aren't lines of a spectrum. Its quartiles are those of the wavenumbers among which its kinetic energy along that axis is shared once all atoms move. Inside the host's bands these are rough, since they rest mostly on the perfect crystal's force constants, and are no sharp lines. A small v is a vacancy.", "structure_in_r²SCAN": {"shape": "One B lies 0.67 Å from a 6-fold site of Mg, with 3 O at 1.53 to 1.55 Å and 3 Mg at 2.53 to 2.55 Å. One F lies on a 6-fold site of O, with 5 Mg at 2.00 to 2.20 Å. Those two atoms are 2.74 Å apart.", "point_group": "Cs", "atoms_Å": {"B#1": "0.000 0.000 0.000", "F#2": "0.393 0.389 -2.682", "O#3": "0.305 0.302 1.464", "O#4": "-1.491 0.297 -0.295", "O#5": "0.298 -1.491 -0.296", "Mg#6": "0.407 0.402 -4.681", "Mg#7": "0.388 -1.732 -2.480", "Mg#8": "-1.731 0.392 -2.477", "Mg#9": "2.571 0.400 -2.405", "Mg#10": "0.405 2.570 -2.401", "Mg#11": "-1.769 -1.775 -0.353", "Mg#12": "0.388 -1.766 1.797", "Mg#13": "-1.767 0.390 1.795"}, "largest_force_left_eV/Å": 0.009}, "electrons_in_r²SCAN": {"net_spin_μB": 1, "moments_in_the_atoms'_spheres_μB": {"B#1": 0.41}, "least_gap_within_one_spin_at_the_k_point_eV": 2.4, "energies_of_other_net_spins_above_it_unrelaxed_eV": {"3 μB": 6.37}}, "top_of_the_host's_phonon_bands_in_r²SCAN": "703 cm⁻¹, from the force constants of a perfect cell of 160 sites. Those lack the long-range field of the longest longitudinal optical waves, which may lie higher, or in a gap. Without that field a gap among the optical bands can also close, and a mode in it then isn't listed.", "local_modes": [{"r²SCAN_wavenumber_cm⁻¹": 805, "degeneracy": 1, "lies": "15% above the host's phonon bands", "motion": "It mainly stretches O#3–B#1.", "shares_of_its_kinetic_energy": {"B#1": 0.67, "O#3": 0.17, "O#4": 0.03, "O#5": 0.03}, "moves_for_a_longest_of_1": {"B#1": "0.11 0.10 -0.99", "O#3": "0.00 0.00 0.42", "O#4": "-0.09 0.01 0.15", "O#5": "0.01 -0.09 0.14", "Mg#12": "0.01 -0.09 -0.01", "Mg#13": "-0.08 0.01 -0.01"}, "changes_of_bonds_with_those_moves": {"B#1–O#3": 1.31, "B#1–Mg#13": 0.81, "B#1–Mg#12": 0.8}, "direction_of_B#1's_move": "9° from a ⟨100⟩ direction", "isotopes_in_r²SCAN": [{"change": "¹⁰B in place of ¹¹B at B#1", "wavenumber_cm⁻¹": 832, "shift_cm⁻¹": 26.8}, {"change": "¹⁸O in place of ¹⁶O at O#3", "wavenumber_cm⁻¹": 798, "shift_cm⁻¹": -7.3}], "by_method_cm⁻¹": {"r²SCAN": 805, "HSE06": 831, "PBEsol": 816, "RPBE": 797, "r²SCAN with harder PAW files at 950 eV": 810}, "methods'_range_as_%_of_their_mean": 4.3}, {"r²SCAN_wavenumber_cm⁻¹": 769, "degeneracy": 1, "lies": "9% above the host's phonon bands", "shares_of_its_kinetic_energy": {"B#1": 0.62, "O#4": 0.09, "O#5": 0.08, "O#3": 0.04}, "moves_for_a_longest_of_1": {"B#1": "0.75 0.66 0.08", "O#3": "-0.15 -0.13 -0.04", "O#4": "-0.28 -0.15 -0.01", "O#5": "-0.16 -0.25 -0.02", "Mg#8": "0.02 0.02 -0.04", "Mg#11": "-0.06 -0.07 -0.01", "Mg#12": "0.03 0.05 0.06", "Mg#13": "0.05 0.03 0.07"}, "changes_of_bonds_with_those_moves": {"B#1–O#3": -0.45, "B#1–O#4": 0.86, "B#1–O#5": 0.71, "B#1–Mg#11": 1.08, "B#1–Mg#13": 0.39, "B#1–Mg#12": 0.3}, "direction_of_B#1's_move": "6° from a ⟨110⟩ direction", "isotopes_in_r²SCAN": [{"change": "¹⁰B in place of ¹¹B at B#1", "wavenumber_cm⁻¹": 793, "shift_cm⁻¹": 24.0}], "by_method_cm⁻¹": {"r²SCAN": 769, "HSE06": 791, "PBEsol": 715, "RPBE": 734, "r²SCAN with harder PAW files at 950 eV": 772}, "methods'_range_as_%_of_their_mean": 10.1}, {"r²SCAN_wavenumber_cm⁻¹": 764, "degeneracy": 1, "lies": "9% above the host's phonon bands", "shares_of_its_kinetic_energy": {"B#1": 0.54, "O#5": 0.07, "O#4": 0.06, "O#3": 0.05, "Mg#11": 0.03}, "moves_for_a_longest_of_1": {"B#1": "-0.65 0.76 0.00", "O#3": "0.17 -0.19 0.00", "O#4": "0.23 -0.15 -0.04", "O#5": "0.13 -0.27 0.04", "Mg#7": "-0.02 0.02 -0.07", "Mg#8": "-0.02 0.02 0.07", "Mg#11": "-0.11 0.10 0.00", "Mg#12": "-0.02 0.01 0.11", "Mg#13": "0.00 0.03 -0.10"}, "changes_of_bonds_with_those_moves": {"B#1–O#4": -1.02, "B#1–O#5": 1.14, "B#1–Mg#13": -0.63, "B#1–Mg#12": 0.69}, "direction_of_B#1's_move": "4° from a ⟨110⟩ direction", "isotopes_in_r²SCAN": [{"change": "¹⁰B in place of ¹¹B at B#1", "wavenumber_cm⁻¹": 785, "shift_cm⁻¹": 21.0}], "by_method_cm⁻¹": {"r²SCAN": 764, "HSE06": 799, "PBEsol": 787, "RPBE": 764, "r²SCAN with harder PAW files at 950 eV": 769}, "methods'_range_as_%_of_their_mean": 4.5}], "light_atoms_in_r²SCAN": [{"atom": "B#1", "neighbours_Å": {"O#3": 1.525, "O#4": 1.548, "O#5": 1.549, "Mg#11": 2.531, "Mg#13": 2.549, "Mg#12": 2.549}, "principal_axes": [{"axis": "-0.28 -0.28 0.92", "force_constant_eV/Å²": 20.3, "own_wavenumber_cm⁻¹": 708, "quartiles_cm⁻¹": [580, 810, 810]}, {"axis": "0.65 0.65 0.40", "force_constant_eV/Å²": 17.7, "own_wavenumber_cm⁻¹": 661, "quartiles_cm⁻¹": [490, 770, 770]}, {"axis": "0.71 -0.71 0.00", "force_constant_eV/Å²": 16.6, "own_wavenumber_cm⁻¹": 640, "quartiles_cm⁻¹": [470, 760, 760]}]}, {"atom": "F#2", "neighbours_Å": {"Mg#6": 2.0, "Mg#7": 2.13, "Mg#8": 2.134, "Mg#9": 2.196, "Mg#10": 2.199}, "principal_axes": [{"axis": "-0.04 -0.05 1.00", "force_constant_eV/Å²": 9.24, "own_wavenumber_cm⁻¹": 364, "quartiles_cm⁻¹": [280, 360, 410]}, {"axis": "-0.53 0.85 0.02", "force_constant_eV/Å²": 5.77, "own_wavenumber_cm⁻¹": 287, "quartiles_cm⁻¹": [240, 270, 280]}, {"axis": "0.85 0.53 0.06", "force_constant_eV/Å²": 5.62, "own_wavenumber_cm⁻¹": 284, "quartiles_cm⁻¹": [230, 270, 270]}]}], "bonds_by_method_Å": {"mean from B#1 to O#3, O#4 and O#5": {"r²SCAN": 1.541, "HSE06": 1.528, "PBEsol": 1.526, "RPBE": 1.542, "r²SCAN with harder PAW files at 950 eV": 1.539}, "F#2–Mg#6": {"r²SCAN": 2.0, "HSE06": 1.998, "PBEsol": 2.005, "RPBE": 2.02, "r²SCAN with harder PAW files at 950 eV": 1.999}}, "host_crystal": {"primitive_cell_Å": ["2.1019 -2.1019 0.0000", "-2.1019 0.0000 -2.1019", "2.1019 2.1019 0.0000"], "supercell_matrices": {"78 sites": [[-1, 3, 1], [1, 3, 4], [4, 3, 2]]}}, "run_times": ["r²SCAN relaxation, force constants and local modes, in VASP, in the small cell (78 atoms): 2,398 s on 16 vCPUs (AMD EPYC).", "HSE06 relaxation and displacements, in VASP, in the small cell (78 atoms): 2,253 s on 32 vCPUs (Intel Xeon).", "PBEsol relaxation and displacements, in VASP, in the small cell (78 atoms): 653 s on 16 vCPUs (AMD EPYC).", "RPBE relaxation and displacements, in VASP, in the small cell (78 atoms): 803 s on 16 vCPUs (AMD EPYC).", "r²SCAN relaxation and displacements, in VASP, in the small cell, with harder PAW files at 950 eV (78 atoms): 2,741 s on 16 vCPUs (AMD EPYC).", "r²SCAN single point at another spin, in VASP, in the small cell (78 atoms): 120 s on 16 vCPUs (AMD EPYC)."]}